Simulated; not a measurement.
{"reaction": "CuI + CH3OH → Cu(CH3O) + HI", "what": "Protolysis in the gas: the CH3O of CH3OH takes the place of I on Cu, and that leaves with its H.", "about": "One reaction of two uncharged molecules in the gas. The first is a precursor for atomic layer or chemical vapour deposition, a fragment of one or the product of its earlier exchanges, and the other a co-reactant, etchant, by-product or radical that it may meet. Such reactions run where doses overlap, and are only analogues of those on a surface. The reaction was listed by rule, so the same pair may react faster in another way, and its molecules may never have been made. Each is taken as a monomer, though some, such as BH3 and many of Al's, dimerise. Formulas show which atoms are joined, and no multiple bonds.", "method": {"program": "PySCF 2.15.1, in Gaussian basis sets with density fitting. Elements beyond Kr have scalar-relativistic core potentials, and lighter ones no relativity.", "search": "The learned potential OrbMol-v2 searched each molecule's shapes, conformers and spins. It sought the path from random guesses with the bonds half made, and by drawing the free molecules together, and followed each saddle down on both sides. Isomers of one complex are taken to interconvert freely.", "structures": "The lowest few forms of each molecule and the lowest path's saddles were relaxed in ωB97X-D3(BJ), in def2-TZVP with def2-SVP on C and H. So were that path's intermediates, and the reactants' complex and the deepest one where the potential binds them by over 34 kJ/mol, in one whole spin. That functional also gave the harmonic vibrations (by finite differences), the dipoles, the Mayer bond orders and the Hirshfeld charges, whose free atoms are spherical, spin-restricted Hartree–Fock ones.", "energies": "Single points on those structures in def2-TZVPD, with no counterpoise correction. ωB97M-V is the main method, and each molecule has the spin that is lowest in it. Open shells are unrestricted, and so is a singlet saddle, pair's complex or molecule with a partly filled d shell, where ωB97X-D3(BJ) finds that lower. Those states were tested for stability only in that functional, from which the others start. The d⁰ molecules of Cr, Ru and Os were tested too, unless a doubt says otherwise, but are taken as open shells only where all four functionals prefer that by 8 kJ/mol or more, since exact exchange favours it. Other singlet molecules are restricted and untested. r²SCAN has no exact exchange, and usually puts barriers too low. Spin–orbit coupling is left out, but for the levels of free O, OH and halogen atoms, which are from separate first-order PBE0 runs in our DFT code.", "CCSD(T)": "On restricted Hartree–Fock orbitals with a frozen core, in def2-TZVPP, plus MP2's change on going to def2-QZVPP. It isn't extrapolated to a complete basis. Transition metals' outer s and p shells, and the d shells of Ga to Br and In to I, are correlated in these valence bases with no counterpoise correction, which overbinds their saddles and complexes (by up to 26 kJ/mol, or 39%, in a few tests in MP2).", "thermal_terms": "Ideal gases at 1 bar, of rigid rotors with unscaled harmonic vibrations, each in one conformer. The entropy of modes under about 100 cm⁻¹ is damped by Grimme's formula. All the methods share these terms.", "rates": "Transition-state theory from the free reactants over each saddle, with Eckart's tunnelling. That is in series with their meeting, as hard spheres 5 Å across, and with the products' parting, by detailed balance with such a meeting (or for a single product, with its falling apart at kT/h). They're forward rates, in the limit of high pressure, with any complex in a steady state. An error of 10 kJ/mol changes one eightfold at 300 °C. The shared entropies' error can be tenfold too, and isn't in the spread."}, "known_errors": ["Against measurements on small molecules, ωB97M-V missed three of our five marks. Its reaction enthalpies are off by 7 kJ/mol on average (8%) in 27 cases with no transition metal, which passed, and by 20 (24%) in 14 with one, which missed. Its 16 rates of abstraction are off threefold on average, which passed. Its 12 other rates are off twentyfold, and their changes between like cases by 106%, which missed. The worst are its only two of transition metals: Ti(NMe2)4 with NH3 is ten million times too slow, for no known reason, and Fe(CO)4 with H2, which changes spin, 20,000 times too fast. Its 20 activation energies are off by 7 kJ/mol (42%), which missed. In that order CCSD(T), which lacks that Ti case, is off by 6%, 16%, elevenfold, eightfold and 21%. Four more cases have no calculated rate. Nearly all the rates are of silanes and germanes, and none is of Mo, W, Ru, Rh or Ir, nor of an exchange between centres, a silylation, an addition to an oxo or a transfer of O.", "In 47 random cases with a rate, most of them small, a separate search from other random starts gave one over ten times higher in 1 (2%), by 300,000 times, and over ten times lower in 2.", "DFT refines only the potential's lowest saddle for a stage, unless that fails. "], "molecules": {"CuI": {"spin": "singlet", "reacting_bonds": ["Cu–I 2.37 Å, order 1.04"], "charges_e": ["Cu +0.36"], "dipole_D": 5.15, "symmetry_number": 1}, "CH3OH": {"spin": "singlet", "reacting_bonds": ["H–O 0.96 Å, order 0.98"], "dipole_D": 1.78, "symmetry_number": 1}, "Cu(CH3O)": {"spin": "singlet", "reacting_bonds": ["Cu–O 1.79 Å, order 0.86"], "charges_e": ["Cu +0.42"], "dipole_D": 4.35, "symmetry_number": 1}, "HI": {"spin": "singlet", "reacting_bonds": ["H–I 1.61 Å, order 0.99"], "dipole_D": 0.51, "symmetry_number": 1}}, "reaction_enthalpy_at_298_K_kJ_mol": {"ωB97M-V": 172.2, "PW6B95-D3(BJ)": 175.7, "PBE0-D3(BJ)": 176.4, "r²SCAN-D4": 156.7, "CCSD(T)": 167.8, "range": "19.7 kJ/mol, 12% of their mean size", "signs": "agree"}, "of_which_zero_point_kJ_mol": -15.7, "reaction_entropy_at_298_K_J_mol_K": -0.3, "ωB97M-V_reaction_free_energy_at_1_bar_kJ_mol": {"100 °C": 172.3, "200 °C": 172.3, "300 °C": 172.3, "400 °C": 172.1}, "paths": [{"whole_spin": "singlet", "tries": 72, "path": "The lowest found. A lower one may exist.", "stages": [{"no_barrier": "On the potential the free products can fall together into the reactants' complex with no barrier. ωB97X-D3(BJ) single points at 22 places on that approach, from +1 to -320 kJ/mol over those molecules in their lowest spins, show none over 4 kJ/mol, though one between two of them wouldn't show, and that functional and basis tend to bind more than ωB97M-V does."}], "lowest_complexes_found": [{"what": "the reactants' complex", "enthalpy_over_the_free_reactants_at_298_K_kJ_mol": {"ωB97M-V": -104.9, "PW6B95-D3(BJ)": -99.4, "PBE0-D3(BJ)": -103.6, "r²SCAN-D4": -121.1, "range": "21.7 kJ/mol, 20% of their mean size", "signs": "agree"}, "entropy_at_298_K_J_mol_K": -129.7, "parting": ["Cu–I 2.37 Å, order 1.03", "H–O 0.96 Å, order 0.95"], "forming": ["Cu–O 1.98 Å, order 0.34", "H–I 4.83 Å, order 0.00"], "charge_on_the_first_reactants_atoms_e": -0.21}]}], "rates": {"no_saddle": "The methods enter only by the reaction's free energy, so their agreement says nothing of the rate's error.", "°C": [100, 200, 300, 400], "log10_rate_constant_cm3_per_molecule_and_s": {"ωB97M-V": [-33.6, -28.5, -25.1, -22.8], "PW6B95-D3(BJ)": [-34.1, -28.9, -25.4, -23.0], "PBE0-D3(BJ)": [-34.2, -29.0, -25.5, -23.1], "r²SCAN-D4": [-31.5, -26.8, -23.7, -21.5], "CCSD(T)": [-33.0, -28.0, -24.7, -22.4], "range": [2.7, 2.2, 1.8, 1.6]}, "ωB97M-V_log10_chance_per_collision": [-24.3, -19.2, -15.8, -13.5], "ωB97M-V_limited_at_300_°C_by": "the products' parting, so this is only a ceiling, and the need to line up can make the real rate far lower"}, "run_times": ["search over shapes, conformers and spins, with the learned potential OrbMol-v2, 4 runs (2 to 6 atoms): 7 to 17 s each on 4 vCPUs (AMD EPYC, Intel Xeon).", "ωB97X-D3(BJ) relaxations and vibrations, and single points in four functionals, in PySCF, 2 runs (2 to 6 atoms): 67 to 205 s each on 16 vCPUs (AMD EPYC).", "ωB97X-D3(BJ) relaxations and vibrations, and single points in four functionals, in PySCF, 2 runs (2 to 6 atoms): 11 to 31 s each on 4 vCPUs (AMD EPYC).", "search for a reaction's path, with the learned potential OrbMol-v2 (8 atoms): 175 s on 16 vCPUs (AMD EPYC).", "ωB97X-D3(BJ) single points along a path, in PySCF (8 atoms): 227 s on 8 vCPUs (AMD EPYC).", "ωB97X-D3(BJ) relaxation of a complex, its vibrations, and single points in four functionals, in PySCF (8 atoms): 249 s on 8 vCPUs (Intel Xeon).", "CCSD(T) in a triple-zeta basis, and MP2 in that and a quadruple-zeta one, in PySCF, 3 runs (2 to 6 atoms): 5 to 81 s each on 4 vCPUs (AMD EPYC).", "CCSD(T) in a triple-zeta basis, and MP2 in that and a quadruple-zeta one, in PySCF (6 atoms): 180 s on 8 vCPUs (Intel Xeon)."]}